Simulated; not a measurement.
{"series": "Adsorption of compounds of Zr on bare hexagonal La₂O₃(0001)", "what_changes": "the ligands", "about": "These values are gathered from the members' own records, and the series may have further members that aren't given here. A pair of members is compared in the methods that have both. The methods disagree on it if two put it in opposite orders, each by more than any stated margin, and it's otherwise too close to tell if one is within that margin. Signs are counted likewise. A percentage is null where the mean size is within the margin. Agreement between methods doesn't show that they're right.", "quantities": [{"quantity": "adsorption energy, in eV", "methods_and_checks": ["Plane-wave PAW DFT, with one adsorbate in a periodic slab's cell. A learned potential proposed the poses, r²SCAN+rVV10 relaxed the best, and the other functionals took its lowest structure, which they relaxed again on metals and left as it was elsewhere, so another form may be lower in them. Each value is for the lowest structure found in which the adsorbate stays whole, counted from the clean slab and the free adsorbate, and is negative for binding. A member that reacted in every start, or in effect in its lowest structure, is missing. Reactions weren't searched for and no barrier was calculated, so a member with no remark on a lower product may be only metastable too. Members can also differ in their cell, as each one's coverage shows, and unlike surfaces in their slab's thickness and in how fully they're ended."], "members": [{"member": "ZrCl4", "note": "0.8 per nm²; Zr bonded to the surface's O at 1.89 Å; its class is unchecked against measurements", "r²SCAN+rVV10": -2.88, "rev-vdW-DF2": -2.43, "RPBE-D3": -2.19, "HSE06-D3": -3.39, "ωB97M-V": -2.99}, {"member": "Zr(NMe2)4", "note": "0.8 per nm²; Zr bonded to the surface's O at 2.13 Å; its class is unchecked against measurements", "r²SCAN+rVV10": -2.7, "rev-vdW-DF2": -2.2, "RPBE-D3": -2.13, "HSE06-D3": -3.15, "ωB97M-V": -2.84}, {"member": "ZrCp(NMe2)3", "note": "0.8 per nm²; Zr bonded to the surface's O at 2.09 Å; its class is unchecked against measurements", "r²SCAN+rVV10": -2.36, "rev-vdW-DF2": -1.85, "RPBE-D3": -1.75, "HSE06-D3": -2.84, "ωB97M-V": -2.45}, {"member": "Zr(NEtMe)4", "note": "0.8 per nm²; Zr bonded to the surface's O at 2.13 Å; its class is unchecked against measurements", "r²SCAN+rVV10": -2.73, "rev-vdW-DF2": -2.18, "RPBE-D3": -2.16, "HSE06-D3": -3.27, "ωB97M-V": -2.91}], "agreement": {"margin": 0.05, "all methods": {"on_each_member's_sign": {"agree": 4, "disagree": 0}, "on_each_pair's_order": {"agree": 4, "disagree": 0, "too_close_to_tell": 2}}, "rev-vdW-DF2 against r²SCAN+rVV10": {"on_each_member's_sign": {"agree": 4, "disagree": 0}, "on_each_pair's_order": {"agree": 5, "disagree": 0, "too_close_to_tell": 1}, "mean_difference": 0.502, "mean_absolute_difference_as_percent_of_the_mean_size": 18.8, "mean_absolute_difference_in_changes_between_members_as_percent_of_their_mean_size": 19.5}, "RPBE-D3 against r²SCAN+rVV10": {"on_each_member's_sign": {"agree": 4, "disagree": 0}, "on_each_pair's_order": {"agree": 4, "disagree": 0, "too_close_to_tell": 2}, "mean_difference": 0.61, "mean_absolute_difference_as_percent_of_the_mean_size": 22.9, "mean_absolute_difference_in_changes_between_members_as_percent_of_their_mean_size": 25.2}, "HSE06-D3 against r²SCAN+rVV10": {"on_each_member's_sign": {"agree": 4, "disagree": 0}, "on_each_pair's_order": {"agree": 5, "disagree": 0, "too_close_to_tell": 1}, "mean_difference": -0.495, "mean_absolute_difference_as_percent_of_the_mean_size": 18.6, "mean_absolute_difference_in_changes_between_members_as_percent_of_their_mean_size": 18.9}, "ωB97M-V against r²SCAN+rVV10": {"on_each_member's_sign": {"agree": 4, "disagree": 0}, "on_each_pair's_order": {"agree": 5, "disagree": 0, "too_close_to_tell": 1}, "mean_difference": -0.13, "mean_absolute_difference_as_percent_of_the_mean_size": 4.9, "mean_absolute_difference_in_changes_between_members_as_percent_of_their_mean_size": 18.9}}}]}